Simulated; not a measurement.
{"reaction": "TiBr4 + SiCl2 → Ti(SiBrCl2)Br3", "what": "Insertion in the gas: SiCl2 inserts into the Ti–Br bond.", "about": "One reaction of two uncharged molecules in the gas. The first is a precursor for atomic layer or chemical vapour deposition, a fragment of one or the product of its earlier exchanges, and the other a co-reactant, etchant, by-product or radical that it may meet. Such reactions run where doses overlap, and are only analogues of those on a surface. The reaction was listed by rule, so the same pair may react faster in another way, and its molecules may never have been made. Each is taken as a monomer, though some, such as BH3 and many of Al's, dimerise. Formulas show which atoms are joined, and no multiple bonds.", "method": {"program": "PySCF 2.15.1, in Gaussian basis sets with density fitting. Elements beyond Kr have scalar-relativistic core potentials, and lighter ones no relativity.", "search": "The learned potential OrbMol-v2 searched each molecule's shapes, conformers and spins. It sought the path from random guesses with the bonds half made, and by drawing the free molecules together, and followed each saddle down on both sides. Isomers of one complex are taken to interconvert freely.", "structures": "The lowest few forms of each molecule and the lowest path's saddles were relaxed in ωB97X-D3(BJ), in def2-TZVP with def2-SVP on C and H. So were that path's intermediates, and the reactants' complex and the deepest one where the potential binds them by over 34 kJ/mol, in one whole spin. That functional also gave the harmonic vibrations (by finite differences), the dipoles, the Mayer bond orders and the Hirshfeld charges, whose free atoms are spherical, spin-restricted Hartree–Fock ones.", "energies": "Single points on those structures in def2-TZVPD, with no counterpoise correction. ωB97M-V is the main method, and each molecule has the spin that is lowest in it. Open shells are unrestricted, and so is a singlet saddle, pair's complex or molecule with a partly filled d shell, where ωB97X-D3(BJ) finds that lower. Those states were tested for stability only in that functional, from which the others start. The d⁰ molecules of Cr, Ru and Os were tested too, unless a doubt says otherwise, but are taken as open shells only where all four functionals prefer that by 8 kJ/mol or more, since exact exchange favours it. Other singlet molecules are restricted and untested. r²SCAN has no exact exchange, and usually puts barriers too low. Spin–orbit coupling is left out, but for the levels of free O, OH and halogen atoms, which are from separate first-order PBE0 runs in our DFT code.", "CCSD(T)": "On restricted Hartree–Fock orbitals with a frozen core, in def2-TZVPP, plus MP2's change on going to def2-QZVPP. It isn't extrapolated to a complete basis. Transition metals' outer s and p shells, and the d shells of Ga to Br and In to I, are correlated in these valence bases with no counterpoise correction, which overbinds their saddles and complexes (by up to 26 kJ/mol, or 39%, in a few tests in MP2).", "thermal_terms": "Ideal gases at 1 bar, of rigid rotors with unscaled harmonic vibrations, each in one conformer. The entropy of modes under about 100 cm⁻¹ is damped by Grimme's formula. All the methods share these terms.", "rates": "Transition-state theory from the free reactants over each saddle, with Eckart's tunnelling. That is in series with their meeting, as hard spheres 5 Å across, and with the products' parting, by detailed balance with such a meeting (or for a single product, with its falling apart at kT/h). They're forward rates, in the limit of high pressure, with any complex in a steady state. An error of 10 kJ/mol changes one eightfold at 300 °C. The shared entropies' error can be tenfold too, and isn't in the spread."}, "known_errors": ["Against measurements on small molecules, ωB97M-V missed three of our five marks. Its reaction enthalpies are off by 7 kJ/mol on average (8%) in 27 cases with no transition metal, which passed, and by 20 (24%) in 14 with one, which missed. Its 16 rates of abstraction are off threefold on average, which passed. Its 12 other rates are off twentyfold, and their changes between like cases by 106%, which missed. The worst are its only two of transition metals: Ti(NMe2)4 with NH3 is ten million times too slow, for no known reason, and Fe(CO)4 with H2, which changes spin, 20,000 times too fast. Its 20 activation energies are off by 7 kJ/mol (42%), which missed. In that order CCSD(T), which lacks that Ti case, is off by 6%, 16%, elevenfold, eightfold and 21%. Four more cases have no calculated rate. Nearly all the rates are of silanes and germanes, and none is of Mo, W, Ru, Rh or Ir, nor of an exchange between centres, a silylation, an addition to an oxo or a transfer of O.", "In 47 random cases with a rate, most of them small, a separate search from other random starts gave one over ten times higher in 1 (2%), by 300,000 times, and over ten times lower in 2.", "DFT refines only the potential's lowest saddle for a stage, unless that fails. "], "molecules": {"TiBr4": {"spin": "singlet", "reacting_bonds": ["Ti–Br 2.30 Å, order 1.24"], "dipole_D": 0.0, "symmetry_number": 12}, "SiCl2": {"spin": "singlet", "dipole_D": 0.89, "symmetry_number": 2}, "Ti(SiBrCl2)Br3": {"spin": "singlet", "reacting_bonds": ["Ti–Si 2.49 Å, order 0.91", "Si–Br 2.20 Å, order 1.20"], "dipole_D": 1.63, "symmetry_number": 1}}, "the_parted_bond_in_the_product": "Ti–Br 3.83 Å, order 0.06", "reaction_enthalpy_at_298_K_kJ_mol": {"ωB97M-V": -76.9, "PW6B95-D3(BJ)": -75.6, "PBE0-D3(BJ)": -88.6, "r²SCAN-D4": -74.0, "CCSD(T)": -71.5, "range": "17.1 kJ/mol, 22% of their mean size", "signs": "agree"}, "of_which_zero_point_kJ_mol": 5.1, "reaction_entropy_at_298_K_J_mol_K": -159.8, "ωB97M-V_reaction_free_energy_at_1_bar_kJ_mol": {"100 °C": -16.0, "200 °C": 1.7, "300 °C": 19.4, "400 °C": 37.2}, "paths": [{"whole_spin": "singlet", "tries": 240, "path": "The lowest found. A lower one may exist.", "stages": [{"saddle_between": "the reactants' complex and an intermediate with both the old and the new bonds, by descents in DFT", "imaginary_mode_cm-1": "138i", "enthalpy_over_the_free_reactants_at_298_K_kJ_mol": {"ωB97M-V": 26.5, "PW6B95-D3(BJ)": 7.8, "PBE0-D3(BJ)": 9.6, "r²SCAN-D4": 16.3, "CCSD(T)": 25.5, "range": "18.7 kJ/mol, 109% of their mean size", "signs": "agree"}, "of_which_zero_point_kJ_mol": 1.9, "entropy_at_298_K_J_mol_K": -163.3, "parting": ["Ti–Br 2.62 Å, order 0.62"], "forming": ["Ti–Si 2.89 Å, order 0.23", "Si–Br 2.46 Å, order 0.69"], "other_bonds_between_the_two": ["Ti–Cl 2.54 Å, order 0.54"], "charge_on_the_first_reactants_atoms_e": -0.01, "structure_Å": "Ti 0.00 0.00 0.00; Br -0.18 -0.91 2.45; Br -0.98 0.94 -1.88; Br 0.09 -2.19 -0.74; Br 2.17 0.73 -0.01; Cl -3.10 0.64 3.56; Si -2.30 0.12 1.74; Cl -1.02 1.92 1.32"}]}], "rates": {"°C": [100, 200, 300, 400], "log10_rate_constant_cm3_per_molecule_and_s": {"ωB97M-V": [-18.7, -17.8, -17.2, -16.7], "PW6B95-D3(BJ)": [-16.1, -15.7, -15.5, -15.2], "PBE0-D3(BJ)": [-16.3, -15.9, -15.6, -15.4], "r²SCAN-D4": [-17.3, -16.7, -16.2, -15.9], "CCSD(T)": [-18.6, -17.7, -17.1, -16.6], "range": [2.6, 2.1, 1.7, 1.5]}, "ωB97M-V_log10_chance_per_collision": [-9.1, -8.2, -7.7, -7.2], "ωB97M-V_limited_at_300_°C_by": "a saddle", "ωB97M-V_tunnelling_factor_at_the_highest_saddle": [1.0, 1.0, 1.0, 1.0]}, "doubts": ["A single product has to lose its energy in collisions, so at a reactor's low pressure the rate can be far lower, or the product may fall apart in another way.", "Some of these results are doubtful; see the notes after them."], "notes_on_the_results": {"doubts": ["In DFT the singlet path stops at an intermediate, and the rest of the way wasn't followed, so a higher saddle may have been missed."]}, "run_times": ["search over shapes, conformers and spins, with the learned potential OrbMol-v2, 3 runs (3 to 8 atoms): 10 to 25 s each on 4 vCPUs (AMD EPYC, Intel Xeon).", "ωB97X-D3(BJ) relaxations and vibrations, and single points in four functionals, in PySCF (5 atoms): 581 s on 8 vCPUs (AMD EPYC).", "ωB97X-D3(BJ) relaxations and vibrations, and single points in four functionals, in PySCF (3 atoms): 74 s on 4 vCPUs (AMD EPYC).", "ωB97X-D3(BJ) relaxations and vibrations, and single points in four functionals, in PySCF (8 atoms): 1,027 s on 16 vCPUs (AMD EPYC).", "search for a reaction's path, with the learned potential OrbMol-v2, 2 runs (8 atoms): 166 to 328 s each on 16 vCPUs (AMD EPYC).", "ωB97X-D3(BJ) saddle search and vibrations, and single points in four functionals, in PySCF (8 atoms): 4,093 s on 16 vCPUs (AMD EPYC).", "CCSD(T) in a triple-zeta basis, and MP2 in that and a quadruple-zeta one, in PySCF, 2 runs (8 atoms): 4,485 to 5,489 s each on 32 vCPUs (AMD EPYC, Intel Xeon).", "CCSD(T) in a triple-zeta basis, and MP2 in that and a quadruple-zeta one, in PySCF (5 atoms): 996 s on 16 vCPUs (AMD EPYC).", "CCSD(T) in a triple-zeta basis, and MP2 in that and a quadruple-zeta one, in PySCF (3 atoms): 32 s on 4 vCPUs (AMD EPYC)."]}